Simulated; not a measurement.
{"formula": "Ba3Rh7P2", "space_group": "R-3m", "property": "plasma frequency and Fermi velocity", "method": {"name": "r²SCAN", "program": "The DFT code and BoltzTraP2 26.3.1", "known_error": "In our tests on 28 metals, its plasma frequencies missed the measured ones by 13% in the median and were mostly too high, most of all in the magnets Fe and FeSn, at 1.7 and 2.6 times the measured."}, "notes": ["BoltzTraP2 interpolated the bands from 1887 irreducible k-points. The sums over the Fermi surface are at 300 K, without spin–orbit coupling. The plasma frequency is Drude's, unscreened. All electrons are taken to have one mean free path λ, which isn't calculated. Correlations that make electrons heavier are left out."], "structure": {"cell": {"a": 5.84, "c": 23.48}, "sites": [["Ba", "3a", 0, 0, 0], ["Ba", "6c", 0, 0, 0.1439], ["Rh", "3b", 0, 0, 0.5], ["Rh", "18h", 0.1575, 0.8425, 0.3993], ["P", "6c", 0, 0, 0.3278]], "relaxed_in": "r²SCAN", "starting_structure": "a guess, made by putting other elements into another crystal's structure, and relaxing or resizing it with learned potentials"}, "values": {"plasma_frequency_eV": 3.04, "rms_fermi_velocity_1e5_m_per_s": 3.25, "resistivity_times_mean_free_path_1e-16_ohm_m2": 18.9, "lowest_plasma_frequency_eV": 2.88, "highest_plasma_frequency_eV": 3.34, "resistivity_times_mean_free_path_along_best_axis_1e-16_ohm_m2": 15.1, "resistivity_times_mean_free_path_along_worst_axis_1e-16_ohm_m2": 21.7}, "ground_state": {"method": "r²SCAN", "program": "dft", "energy_above_hull_meV_per_atom": 0, "magnetic_order": "none"}, "notes_on_the_results": {"notes": ["The plasma frequency is 2.88 eV in the ab plane and 3.34 along c, with a root mean square of 3.04. On their own k-mesh, these sums have 0.64 states per eV and atom at the Fermi level.", "The resistivity times λ is 21.7 × 10⁻¹⁶ Ω m² in the ab plane and 15.1 along c, with a harmonic mean of 18.9."]}, "run_times": {"this_property": ["r²SCAN single point with band energies (12 atoms, 196 k-points, bands at 40 k-points): 19 s on 4 vCPUs (AMD EPYC).", "r²SCAN single point with band energies, 7 runs (12 atoms, 196 k-points): from 13 s (bands at 133 k-points) to 38 s (bands at 944 k-points) on 16 vCPUs, summing to 3.3 min.", "BoltzTraP2, band interpolation and Boltzmann transport, 4 runs (12 atoms, 8 bands): from 3 s (40 irreducible k-points) to 22 s (1,887 irreducible k-points) on 4 vCPUs (AMD EPYC), summing to 35 s.", "Together these used 57 vCPU-minutes."]}}